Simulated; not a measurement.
{"formula": "LaCu9Zn3", "space_group": "C2/m", "property": "Bader charges", "method": {"name": "r²SCAN, with Bader's analysis of the density", "program": "our DFT code", "known_error": "In our tests on over 100 crystals, our DFT code's and VASP's mean charges of an element differed by 0.01 e in the median, and by about 0.3 e at most, in perchlorates, where our DFT code's match a calculation with all the electrons."}, "notes": ["Sites are numbered by element in the order of the structure's list, and are given only where an element's atoms differ by 0.05 e or more.", "A Bader charge is not an oxidation state: in a salt it's usually smaller, and in an alloy it also counts how the atoms share the space.", "Our own script averages the atoms' charges, and gives any maximum of the density on a bond between two like atoms of a non-metal or metalloid to those atoms.", "Electrons between the atoms, as in an electride, count as an atom's unless the density has a maximum there."], "structure": {"cell": {"a": 4.836, "b": 12.362, "c": 6.493, "beta": 111.09}, "sites": [["La", "2a", 0, 0, 0], ["Cu", "2c", 0, 0, 0.5], ["Cu", "8j", 0.1162, 0.3831, 0.2352], ["Cu", "8j", 0.1706, 0.1782, 0.3608], ["Zn", "2d", 0, 0.5, 0.5], ["Zn", "4e", 0.25, 0.25, 0]], "relaxed_in": "r²SCAN", "starting_structure": "a guess, made by putting other elements into a known structure and scaling its cell"}, "values": {"mean_charges_e": {"La": 1.52, "Cu": -0.17, "Zn": 0.01}, "charges_of_unlike_sites_e": {"Cu1": -0.21, "Cu2": -0.24, "Cu3": -0.09, "Zn1": 0.05, "Zn2": -0.01}, "mean_basin_volumes_Å3": {"La": 20.3, "Cu": 13.6, "Zn": 12.9}}, "ground_state": {"method": "r²SCAN", "program": "our DFT code", "energy_above_hull_meV_per_atom": 52, "magnetic_order": "none"}, "run_times": {"this_property": ["Our DFT code, r²SCAN single point with Bader charges (13 atoms, 480 k-points): 51 s on 16 vCPUs (Intel Xeon)."]}}